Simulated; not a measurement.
{"material": "Pnnm RuSb₂(101) on I4₁/amd Mg₂NF(001)", "family": "junctions of semiconductors and insulators", "design": {"substrate": "Mg2NF", "film": "RuSb2", "fit": 1}, "method": "One abrupt interface between two stoichiometric slabs in vacuum, at 0 K, with the film strained to the substrate. Indices are on the axes of each space group's standard setting. Each crystal was relaxed beforehand in r²SCAN+rVV10 in VASP. The learned potential PET-MAD ranked its faces and endings, and with D3 chose the arrangement, and but for magnetic metals and some other magnets set the film's thinning and inner displacements and each slab's far face, which DFT holds as they are. r²SCAN+rVV10 in our DFT code (PAW, 480 eV, dipole correction) relaxed up to 6 Å on each side of the interface, and the same atoms of each slab alone, for up to three pairs of endings. The values are those of the pair with the highest work of separation less the cost of its two cuts, which is the potential's less what the bare slabs gain in DFT. Band edges are those of the unstrained bulk crystals in HSE06, plus any spin–orbit shift from r²SCAN in VASP, lined up by the atoms' potentials in each slab's middle, and followed to the interface along any field there.", "check_against_measurements": {"summary": "The valence offsets were compared with published measurements on 103 pairs, whatever face was measured, and the conduction offsets on 40, many of them derived from measured gaps. They were 0.91 and 0.93 eV off (root mean square). Half of the valence offsets were within 0.38 eV, but 19 missed by over 1 eV, and the worst by 3.9 eV. Sorted afterwards, those with a face that is said to be made neutral by a partly filled plane, or with a warning of a field, did no better than predicting no change, and those with a gap of over 6 eV were about 1.2 eV off. The work and the dipole are unchecked. About a fifth of the library was added after this comparison: most of its magnets, ordered alloys and semimetals, every crystal of over 24 atoms, and those with Pr, Nd or a noble gas.", "properties": {"valence offset": {"bar": "missed, with a mean error in a change of 0.92 eV, against a bar of 0.35 and 1.76 for predicting no change", "least_change_taken_as_resolved": "0.95 eV"}, "conduction offset": {"bar": "missed, with a mean error in a change of 0.70 eV, against a bar of 0.35 and 1.42 for predicting no change", "least_change_taken_as_resolved": "0.95 eV"}}}, "known_limit": "Our DFT code often warns that a k-mesh, which is shifted off Γ, lacks the crystal's symmetry. For 107 bulk crystals with that warning, the HSE06 gaps were within 0.1 eV of VASP's. Its effect on the slabs is untested.", "warnings": ["Nothing tests how far the two crystals would react in time, or whether this interface could be grown. Other faces, endings or oxygen contents can give very different values."], "caution": "Some of these results are doubtful; see the notes after them.", "substrate": {"formula": "Mg2NF", "space_group": "I4_1/amd", "lattice_lengths_A": [4.156, 4.156, 9.986], "face": "(001)", "cells_in_the_ending": 1, "outer_planes_before_relaxing": "Mg, NF at 0.4 Å, Mg at 0.7 Å, Mg at 2.5 Å", "on_the_relaxed_bare_face": "each element's outermost atom lies at a depth of 0.0 Å for Mg, 0.1 Å for F and 0.3 Å for N", "hse06_gap_eV": 3.67, "r2scan_rvv10_gap_without_spin_orbit_coupling_eV": 2.93, "spin_orbit_coupling_included": false, "bare_ionisation_energy_eV": 4.92, "bare_electron_affinity_eV": 1.25}, "film": {"formula": "RuSb2", "space_group": "Pnnm", "lattice_lengths_A": [5.96, 6.696, 3.201], "face": "(101)", "cells_in_the_ending": 1, "outer_planes_before_relaxing": "Sb₂, Ru₂ at 0.5 Å, Sb₂ at 1.0 Å, Sb₂ at 2.8 Å", "on_the_relaxed_bare_face": "each element's outermost atom lies at a depth of 0.0 Å for Sb and 0.7 Å for Ru", "note": "The lattice lengths are the unstrained crystal's, and the bare levels the strained film's.", "hse06_gap_eV": 0.52, "r2scan_rvv10_gap_without_spin_orbit_coupling_eV": 0.17, "spin_orbit_coupling_included": true, "bare_ionisation_energy_eV": 4.84, "bare_electron_affinity_eV": 4.32}, "fit": "2 cells of RuSb₂(101) on 5 of Mg₂NF(001), with [11-1] along [120], in 86.4 Å² and 256 atoms; the film is strained by −1.9% and −2.9% in the plane and +1.1% along its normal", "values": {"valence_offset_eV": 1.65, "conduction_offset_eV": -1.51, "work_of_separation_J_per_m2": 1.01, "shortest_distance_across_A": 2.24, "interface_dipole_eV": 1.56, "alignment": "straddling (type I), with the lower conduction edge in RuSb₂ and the higher valence edge in RuSb₂"}, "standard_errors": {}, "definitions": {"valence_offset_eV": "The film's valence edge less the substrate's.", "conduction_offset_eV": "The film's conduction edge less the substrate's.", "work_of_separation_J_per_m2": "The energy to part the interface into two relaxed slabs, with the film still strained.", "shortest_distance_across_A": "The shortest distance between an atom of the substrate and one of the film.", "interface_dipole_eV": "How far joining raises the film's levels against the substrate's, from where a common vacuum level puts them."}, "search": ["the learned potential PET-MAD, with D3's dispersion, relaxed 32 placings, and has a work of separation of 1.13 J/m² for this one", "Mg₂NF ends, before relaxing and in one cell of its face, in Mg, NF at 0.4 Å, Mg at 0.7 Å, Mg at 2.5 Å", "RuSb₂ ends, before relaxing and in one cell of its face, in Sb₂, Ru₂ at 0.5 Å, Sb₂ at 1.0 Å, Sb₂ at 2.8 Å"], "other_endings": [], "bonding": "shortest distance across 2.24 Å (Sb–N, the film's atom first); contacts within 1.17 times their covalent radii and 0.7 Å of both atoms' shortest: Sb–N 2.3 per nm² at 2.24–2.25 Å, Ru–N 1.2 per nm² at 2.28 Å, Ru–Mg 3.5 per nm² at 2.81–2.84 Å, Sb–Mg 5.8 per nm² at 2.96–3.21 Å", "structure": {"cell_A": [[4.156, 8.312, 0.0], [-8.312, 4.156, 0.0], [0.0, 0.0, 56.0]], "symbols": "Mg N F Mg Mg N F Mg Mg N F Mg Mg N F Mg Mg N F Mg Mg N F Mg Mg N F Mg Mg N F Mg Mg N F Mg Mg N F Mg Mg N F Mg Mg N F Mg Mg N F Mg Mg N F Mg Mg N F Mg Mg N F Mg Mg N F Mg Mg N F Mg Mg N F Mg Mg N F Mg Mg N F Mg Mg N F Mg Mg N F Mg Mg N F Mg Mg N F Mg Mg N F Mg Mg N F Mg Mg N F Mg Mg N F Mg Mg N F Mg Mg N F Mg Mg N F Mg Mg N F Mg Mg N F Mg Mg N F Mg Mg N F Mg Mg N F Mg Mg N F Mg Mg N F Mg Mg N F Mg Sb Sb Ru Ru Sb Sb Sb Sb Ru Ru Sb Sb Sb Sb Ru Ru Sb Sb Sb Sb Ru Ru Sb Sb Sb Sb Ru Ru Sb Sb Sb Sb Ru Ru Sb Sb Sb Sb Ru Ru Sb Sb Sb Sb Ru Ru Sb Sb Sb Sb Ru Ru Sb Sb Sb Sb Ru Ru Sb Sb Sb Sb Ru Ru Sb Sb Sb Sb Ru Ru Sb Sb Sb Sb Ru Ru Sb Sb Sb Sb Ru Ru Sb Sb Sb Sb Ru Ru Sb Sb Sb Sb Ru Ru Sb Sb", "substrate_atoms": 160, "positions_from_the_learned_potential_A": [[-2.08, 6.23, 7.41], [-2.08, 8.31, 7.74], [-0.0, 6.23, 7.47], [-4.16, 4.15, 8.0], [-2.08, 8.31, 9.83], [-0.0, 8.31, 10.21], [-2.08, 6.23, 10.27], [-4.16, 6.23, 10.6], [-0.0, 8.31, 12.34], [-0.0, 6.23, 12.71], [-2.08, 8.31, 12.71], [-2.08, 6.23, 13.08], [-0.0, 6.23, 14.84], [-2.08, 6.23, 15.21], [-0.0, 8.31, 15.21], [-2.08, 4.16, 15.58], [-2.08, 6.23, 17.34], [-2.08, 8.31, 17.7], [-0.0, 6.23, 17.7], [-4.16, 4.16, 18.07], [-2.08, 8.31, 19.83], [-0.0, 8.31, 20.2], [-2.08, 6.23, 20.2], [-4.16, 6.23, 20.57], [0.0, 8.32, 22.34], [0.04, 6.24, 22.67], [-2.09, 8.3, 22.62], [-2.09, 6.23, 23.0], [-0.02, 6.3, 24.78], [-2.06, 6.22, 25.09], [-4.36, 4.16, 24.67], [-1.87, 4.19, 25.61], [-2.08, 10.39, 7.41], [-6.24, 4.16, 7.74], [-0.0, 10.39, 7.47], [-4.16, 8.31, 8.0], [-6.24, 4.16, 9.83], [-4.16, 4.16, 10.21], [-2.08, 10.39, 10.27], [-4.16, 10.39, 10.6], [-4.16, 4.16, 12.34], [-0.0, 10.39, 12.71], [-6.23, 4.16, 12.71], [-2.08, 10.39, 13.08], [-0.0, 10.39, 14.84], [-2.08, 10.39, 15.21], [-4.16, 4.16, 15.21], [-2.08, 8.31, 15.58], [-2.08, 10.39, 17.34], [-6.23, 4.16, 17.7], [-0.0, 10.39, 17.7], [-4.16, 8.31, 18.07], [-6.23, 4.16, 19.83], [-4.16, 4.16, 20.2], [-2.08, 10.39, 20.2], [-4.16, 10.39, 20.57], [-4.16, 4.15, 22.37], [-0.02, 10.38, 22.66], [-6.26, 4.14, 22.71], [-2.06, 10.35, 23.02], [-4.13, 2.1, 24.82], [-2.11, 10.32, 25.18], [-4.22, 8.29, 24.98], [-2.15, 8.24, 25.59], [-6.24, 6.23, 7.41], [2.07, 4.16, 7.74], [-4.16, 6.23, 7.47], [4.15, 8.31, 8.0], [2.08, 4.16, 9.83], [-4.16, 8.31, 10.21], [-6.24, 6.23, 10.27], [-0.0, 2.08, 10.6], [-4.16, 8.31, 12.34], [-4.16, 6.23, 12.71], [2.08, 4.16, 12.71], [-6.23, 6.23, 13.08], [-4.16, 6.23, 14.84], [-6.23, 6.23, 15.21], [-4.16, 8.31, 15.21], [-6.23, 4.16, 15.58], [-6.23, 6.23, 17.34], [2.08, 4.16, 17.7], [-4.16, 6.23, 17.7], [-8.31, 4.16, 18.07], [2.08, 4.16, 19.83], [-4.16, 8.31, 20.2], [-6.23, 6.23, 20.2], [0.0, 2.08, 20.57], [-4.14, 8.3, 22.34], [-4.19, 6.25, 22.68], [-6.23, 8.32, 22.98], [-6.23, 6.18, 22.97], [-4.12, 6.17, 24.87], [-6.29, 6.2, 25.23], [-8.3, 4.15, 25.03], [-6.27, 4.07, 25.48], [2.07, 6.23, 7.41], [2.07, 8.31, 7.74], [-4.16, 10.39, 7.47], [-0.0, 4.15, 8.0], [2.08, 8.31, 9.83], [4.15, 8.31, 10.21], [2.08, 6.23, 10.27], [-0.0, 6.23, 10.6], [4.16, 8.31, 12.34], [-4.16, 10.39, 12.71], [2.08, 8.31, 12.71], [2.08, 6.23, 13.08], [-4.16, 10.39, 14.84], [2.08, 6.23, 15.21], [4.16, 8.31, 15.21], [-6.23, 8.31, 15.58], [2.08, 6.23, 17.34], [2.08, 8.31, 17.7], [-4.16, 10.39, 17.7], [0.0, 4.16, 18.07], [2.08, 8.31, 19.83], [4.16, 8.31, 20.2], [2.08, 6.23, 20.2], [0.0, 6.23, 20.57], [-8.31, 4.16, 22.32], [-4.16, 10.39, 22.7], [2.1, 8.32, 22.65], [2.09, 6.3, 22.99], [-4.14, 10.39, 24.83], [2.1, 6.25, 25.22], [0.06, 4.19, 24.8], [2.04, 4.15, 25.13], [-2.08, 2.08, 7.41], [-2.08, 4.16, 7.74], [-0.0, 2.08, 7.47], [-0.0, 8.31, 8.0], [-2.08, 4.16, 9.83], [-0.0, 4.16, 10.21], [-2.08, 2.08, 10.27], [-0.0, 10.39, 10.6], [-0.0, 4.16, 12.34], [-0.0, 2.08, 12.71], [-2.08, 4.16, 12.71], [-2.08, 2.08, 13.08], [-0.0, 2.08, 14.84], [-2.08, 2.08, 15.21], [-0.0, 4.16, 15.21], [2.08, 8.31, 15.58], [-2.08, 2.08, 17.34], [-2.08, 4.16, 17.7], [-0.0, 2.08, 17.7], [0.0, 8.31, 18.07], [-2.08, 4.16, 19.83], [-0.0, 4.16, 20.2], [-2.08, 2.08, 20.2], [-4.16, 2.08, 20.57], [-0.01, 4.16, 22.35], [0.03, 2.07, 22.66], [-2.07, 4.18, 22.54], [-2.09, 2.11, 22.99], [-0.05, 2.07, 24.77], [-2.06, 2.18, 25.06], [0.11, 8.32, 24.85], [2.12, 8.48, 25.62], [-2.87, 6.34, 48.59], [-2.59, 9.89, 48.59], [-1.02, 7.99, 47.97], [-2.97, 3.87, 47.97], [-5.28, 7.56, 47.69], [-5.55, 4.01, 47.7], [-2.4, 4.89, 45.72], [-2.1, 8.45, 45.73], [-0.44, 6.48, 45.17], [-4.61, 8.55, 45.17], [-4.75, 6.04, 44.69], [1.17, 4.55, 44.68], [-4.02, 9.73, 42.91], [-1.62, 7.08, 42.91], [0.0, 5.11, 42.37], [-4.15, 7.19, 42.36], [-4.28, 4.65, 41.82], [-6.67, 7.31, 41.82], [-3.56, 8.34, 40.06], [-1.16, 5.69, 40.06], [-1.61, 9.95, 39.51], [-3.68, 5.79, 39.51], [-3.82, 3.25, 38.97], [-6.21, 5.91, 38.96], [-3.09, 6.94, 37.2], [-0.69, 4.29, 37.21], [-1.14, 8.56, 36.66], [-3.22, 4.4, 36.66], [-5.43, 8.09, 36.12], [-5.74, 4.52, 36.11], [-2.63, 5.54, 34.35], [-2.3, 9.13, 34.36], [-0.68, 7.16, 33.81], [-4.83, 9.24, 33.81], [-4.96, 6.69, 33.26], [-5.28, 3.12, 33.26], [-2.17, 4.14, 31.49], [-1.82, 7.74, 31.45], [-0.22, 5.75, 31.01], [-4.34, 7.89, 30.9], [-4.52, 5.3, 30.47], [1.44, 3.81, 30.41], [-3.72, 8.83, 28.38], [-1.34, 6.11, 28.57], [0.37, 4.24, 28.17], [-3.88, 6.26, 28.2], [-3.98, 3.76, 27.7], [-6.36, 6.46, 27.45], [3.37, 8.42, 48.59], [-0.51, 3.65, 48.59], [-7.26, 5.91, 47.97], [-5.05, 10.11, 47.97], [0.96, 9.64, 47.69], [0.68, 6.08, 47.7], [-4.47, 11.12, 45.72], [-0.02, 2.22, 45.73], [-6.68, 4.4, 45.17], [-2.54, 2.32, 45.17], [1.48, 8.12, 44.69], [-0.91, 10.79, 44.68], [-1.95, 3.5, 42.91], [-7.86, 5.0, 42.91], [-2.07, 11.35, 42.37], [2.08, 9.27, 42.36], [1.95, 6.73, 41.82], [-0.44, 9.39, 41.82], [-1.48, 2.1, 40.06], [-3.24, 11.92, 40.06], [0.47, 3.72, 39.51], [2.55, 7.87, 39.51], [2.42, 5.33, 38.97], [0.03, 7.99, 38.96], [-1.01, 0.7, 37.2], [-2.77, 10.52, 37.21], [0.93, 2.32, 36.66], [3.02, 6.48, 36.66], [-3.35, 1.86, 36.12], [0.49, 6.6, 36.11], [3.61, 7.62, 34.35], [-0.23, 2.89, 34.36], [-6.91, 5.08, 33.81], [-2.75, 3.0, 33.81], [1.27, 8.77, 33.26], [0.96, 5.2, 33.26], [-4.2, 10.38, 31.51], [0.2, 1.51, 31.5], [-6.48, 3.76, 31.09], [-2.32, 1.62, 30.97], [1.74, 7.34, 30.55], [-0.75, 10.14, 30.27], [-1.55, 2.56, 28.54], [-7.48, 3.95, 28.55], [-1.73, 10.38, 27.46], [2.38, 8.35, 28.35], [2.16, 5.98, 27.44], [-0.08, 8.53, 27.87]], "relaxed_positions_A": [[-2.08, 6.23, 7.41], [-2.08, 8.31, 7.74], [-0.0, 6.23, 7.47], [-4.16, 4.15, 8.0], [-2.08, 8.31, 9.83], [-0.0, 8.31, 10.21], [-2.08, 6.23, 10.27], [-4.16, 6.23, 10.6], [0.0, 8.31, 12.34], [0.0, 6.23, 12.71], [-2.08, 8.31, 12.71], [-2.08, 6.23, 13.08], [0.0, 6.23, 14.84], [-2.08, 6.23, 15.21], [0.0, 8.31, 15.21], [-2.08, 4.16, 15.58], [-2.08, 6.23, 17.34], [-2.08, 8.31, 17.7], [0.0, 6.23, 17.7], [-4.16, 4.16, 18.07], [-2.08, 8.31, 19.83], [0.0, 8.31, 20.2], [-2.08, 6.23, 20.2], [-4.16, 6.23, 20.57], [0.0, 8.32, 22.36], [0.04, 6.23, 22.68], [-2.09, 8.3, 22.64], [-2.09, 6.23, 23.01], [-0.03, 6.28, 24.81], [-2.06, 6.22, 25.1], [-4.32, 4.16, 24.67], [-1.95, 4.18, 25.59], [-2.08, 10.39, 7.41], [-6.24, 4.16, 7.74], [-0.0, 10.39, 7.47], [-4.16, 8.31, 8.0], [-6.24, 4.16, 9.83], [-4.16, 4.16, 10.21], [-2.08, 10.39, 10.27], [-4.16, 10.39, 10.6], [-4.16, 4.16, 12.34], [0.0, 10.39, 12.71], [-6.23, 4.16, 12.71], [-2.08, 10.39, 13.08], [0.0, 10.39, 14.84], [-2.08, 10.39, 15.21], [-4.16, 4.16, 15.21], [-2.08, 8.31, 15.58], [-2.08, 10.39, 17.34], [-6.23, 4.16, 17.7], [0.0, 10.39, 17.7], [-4.16, 8.31, 18.07], [-6.23, 4.16, 19.83], [-4.16, 4.16, 20.2], [-2.08, 10.39, 20.2], [-4.16, 10.39, 20.57], [-4.17, 4.15, 22.39], [-0.02, 10.38, 22.67], [-6.27, 4.14, 22.76], [-2.07, 10.35, 23.04], [-4.13, 2.08, 24.84], [-2.1, 10.33, 25.21], [-4.21, 8.29, 24.98], [-2.14, 8.23, 25.64], [-6.24, 6.23, 7.41], [2.07, 4.16, 7.74], [-4.16, 6.23, 7.47], [4.15, 8.31, 8.0], [2.08, 4.16, 9.83], [-4.16, 8.31, 10.21], [-6.24, 6.23, 10.27], [-0.0, 2.08, 10.6], [-4.16, 8.31, 12.34], [-4.16, 6.23, 12.71], [2.08, 4.16, 12.71], [-6.23, 6.23, 13.08], [-4.16, 6.23, 14.84], [-6.23, 6.23, 15.21], [-4.16, 8.31, 15.21], [-6.23, 4.16, 15.58], [-6.23, 6.23, 17.34], [2.08, 4.16, 17.7], [-4.16, 6.23, 17.7], [-8.31, 4.16, 18.07], [2.08, 4.16, 19.83], [-4.16, 8.31, 20.2], [-6.23, 6.23, 20.2], [0.0, 2.08, 20.57], [-4.14, 8.3, 22.36], [-4.19, 6.25, 22.68], [-6.23, 8.31, 23.04], [-6.23, 6.18, 23.0], [-4.12, 6.17, 24.87], [-6.27, 6.2, 25.26], [-8.29, 4.15, 25.03], [-6.24, 4.08, 25.51], [2.07, 6.23, 7.41], [2.07, 8.31, 7.74], [-4.16, 10.39, 7.47], [-0.0, 4.15, 8.0], [2.08, 8.31, 9.83], [4.15, 8.31, 10.21], [2.08, 6.23, 10.27], [-0.0, 6.23, 10.6], [4.16, 8.31, 12.34], [-4.16, 10.39, 12.71], [2.08, 8.31, 12.71], [2.08, 6.23, 13.08], [-4.16, 10.39, 14.84], [2.08, 6.23, 15.21], [4.16, 8.31, 15.21], [-6.23, 8.31, 15.58], [2.08, 6.23, 17.34], [2.08, 8.31, 17.7], [-4.16, 10.39, 17.7], [0.0, 4.16, 18.07], [2.08, 8.31, 19.83], [4.16, 8.31, 20.2], [2.08, 6.23, 20.2], [0.0, 6.23, 20.57], [-8.31, 4.16, 22.34], [-4.16, 10.38, 22.71], [2.1, 8.31, 22.67], [2.09, 6.29, 23.01], [-4.14, 10.39, 24.84], [2.1, 6.25, 25.26], [0.04, 4.18, 24.91], [2.05, 4.14, 25.18], [-2.08, 2.08, 7.41], [-2.08, 4.16, 7.74], [-0.0, 2.08, 7.47], [-0.0, 8.31, 8.0], [-2.08, 4.16, 9.83], [-0.0, 4.16, 10.21], [-2.08, 2.08, 10.27], [-0.0, 10.39, 10.6], [0.0, 4.16, 12.34], [0.0, 2.08, 12.71], [-2.08, 4.16, 12.71], [-2.08, 2.08, 13.08], [0.0, 2.08, 14.84], [-2.08, 2.08, 15.21], [0.0, 4.16, 15.21], [2.08, 8.31, 15.58], [-2.08, 2.08, 17.34], [-2.08, 4.16, 17.7], [0.0, 2.08, 17.7], [0.0, 8.31, 18.07], [-2.08, 4.16, 19.83], [0.0, 4.16, 20.2], [-2.08, 2.08, 20.2], [-4.16, 2.08, 20.57], [-0.01, 4.16, 22.35], [0.03, 2.08, 22.67], [-2.08, 4.17, 22.56], [-2.09, 2.1, 22.99], [-0.04, 2.07, 24.8], [-2.06, 2.15, 25.07], [0.1, 8.3, 24.82], [2.11, 8.46, 25.61], [-2.88, 6.41, 48.65], [-2.6, 9.96, 48.66], [-1.04, 8.06, 48.03], [-2.99, 3.95, 48.03], [-5.29, 7.63, 47.76], [-5.57, 4.08, 47.76], [-2.41, 4.96, 45.78], [-2.11, 8.53, 45.79], [-0.46, 6.56, 45.24], [-4.63, 8.63, 45.24], [-4.77, 6.12, 44.75], [1.16, 4.63, 44.75], [-4.04, 9.81, 42.97], [-1.64, 7.16, 42.98], [-0.01, 5.19, 42.43], [-4.17, 7.26, 42.43], [-4.3, 4.72, 41.88], [-6.69, 7.39, 41.88], [-3.58, 8.41, 40.12], [-1.17, 5.76, 40.13], [-1.63, 10.03, 39.58], [-3.7, 5.87, 39.58], [-3.83, 3.33, 39.03], [-6.22, 5.99, 39.03], [-3.11, 7.01, 37.27], [-0.71, 4.37, 37.27], [-1.16, 8.63, 36.73], [-3.24, 4.47, 36.72], [-5.45, 8.17, 36.18], [-5.76, 4.59, 36.18], [-2.64, 5.62, 34.42], [-2.32, 9.2, 34.42], [-0.7, 7.23, 33.87], [-4.85, 9.31, 33.87], [-4.98, 6.77, 33.33], [-5.29, 3.2, 33.32], [-2.18, 4.19, 31.57], [-1.83, 7.78, 31.51], [-0.24, 5.8, 31.07], [-4.35, 7.96, 30.95], [-4.54, 5.37, 30.53], [1.43, 3.86, 30.47], [-3.7, 8.83, 28.39], [-1.33, 6.1, 28.65], [0.4, 4.24, 28.2], [-3.86, 6.25, 28.26], [-3.95, 3.76, 27.73], [-6.32, 6.43, 27.5], [3.35, 8.49, 48.65], [-0.52, 3.73, 48.66], [-7.28, 5.98, 48.03], [-5.07, 10.18, 48.03], [0.94, 9.71, 47.76], [0.67, 6.16, 47.76], [-4.49, 11.2, 45.78], [-0.04, 2.29, 45.79], [-6.69, 4.48, 45.24], [-2.55, 2.39, 45.24], [1.47, 8.19, 44.75], [-0.92, 10.86, 44.75], [-1.96, 3.57, 42.97], [-7.87, 5.08, 42.98], [-2.09, 11.42, 42.43], [2.07, 9.34, 42.43], [1.93, 6.8, 41.88], [-0.45, 9.46, 41.88], [-1.5, 2.18, 40.12], [-3.25, 12.0, 40.13], [0.45, 3.79, 39.58], [2.53, 7.95, 39.58], [2.4, 5.41, 39.03], [0.01, 8.07, 39.03], [-1.03, 0.78, 37.27], [-2.79, 10.6, 37.27], [0.92, 2.4, 36.73], [3.0, 6.55, 36.72], [-3.37, 1.93, 36.18], [0.48, 6.67, 36.18], [3.59, 7.7, 34.42], [-0.24, 2.97, 34.42], [-6.93, 5.16, 33.87], [-2.77, 3.08, 33.87], [1.25, 8.85, 33.33], [0.94, 5.28, 33.32], [-4.21, 10.45, 31.55], [0.18, 1.55, 31.57], [-6.5, 3.83, 31.12], [-2.33, 1.69, 31.01], [1.69, 7.4, 30.6], [-0.74, 10.21, 30.3], [-1.51, 2.57, 28.63], [-7.45, 3.94, 28.56], [-1.72, 10.36, 27.46], [2.41, 8.36, 28.4], [2.18, 5.98, 27.48], [-0.06, 8.51, 27.9]], "largest_force_eV_per_A": 0.033}, "notes_on_the_results": {"warnings": ["Alone, the slab of RuSb₂ has states deep in its gap, as a face that isn't fully reconstructed does. Its bare levels, the dipole and the work may therefore be far from a real surface's, and so may the line-up where the crystals hardly bond.", "The joined cell has next to no gap in r²SCAN, so the offsets depend on how the states there are filled."]}, "run_times": ["structure search with the learned potential PET-MAD and D3 (256 atoms): 378 s on 16 vCPUs (AMD EPYC).", "r²SCAN+rVV10 potentials and edges of a bulk crystal in our DFT code, 2 runs (6 to 8 atoms): 4 to 5 s each on 16 vCPUs (AMD EPYC).", "HSE06 band edges of a bulk crystal in our DFT code, 2 runs (6 to 8 atoms): 4 to 38 s each on 16 vCPUs (AMD EPYC, Intel Xeon).", "r²SCAN+rVV10 relaxation of a slab in our DFT code, 3 runs (96 to 256 atoms): 89 to 701 s each on 16 vCPUs (AMD EPYC, Intel Xeon).", "r²SCAN+rVV10 single point of a slab in our DFT code, 3 runs (96 to 256 atoms): 44 to 277 s each on 16 vCPUs (AMD EPYC)."]}